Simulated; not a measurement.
{"material": "P2₁/c As₂Se₃(010) on P2₁/m HfS₃(001)", "family": "junctions of semiconductors and insulators", "design": {"substrate": "HfS3", "film": "As2Se3", "fit": 1}, "method": "One abrupt interface between two stoichiometric slabs in vacuum, at 0 K, with the film strained to the substrate. Indices are on the axes of each space group's standard setting. Each crystal was relaxed beforehand in r²SCAN+rVV10 in VASP. The learned potential PET-MAD ranked its faces and endings, and with D3 chose the arrangement, and but for magnetic metals and some other magnets set the film's thinning and inner displacements and each slab's far face, which DFT holds as they are. r²SCAN+rVV10 in our DFT code (PAW, 480 eV, dipole correction) relaxed up to 6 Å on each side of the interface, and the same atoms of each slab alone, for up to three pairs of endings. The values are those of the pair with the highest work of separation less the cost of its two cuts, which is the potential's less what the bare slabs gain in DFT. Band edges are those of the unstrained bulk crystals in HSE06, plus any spin–orbit shift from r²SCAN in VASP, lined up by the atoms' potentials in each slab's middle, and followed to the interface along any field there.", "check_against_measurements": {"summary": "The valence offsets were compared with published measurements on 103 pairs, whatever face was measured, and the conduction offsets on 40, many of them derived from measured gaps. They were 0.91 and 0.93 eV off (root mean square). Half of the valence offsets were within 0.38 eV, but 19 missed by over 1 eV, and the worst by 3.9 eV. Sorted afterwards, those with a face that is said to be made neutral by a partly filled plane, or with a warning of a field, did no better than predicting no change, and those with a gap of over 6 eV were about 1.2 eV off. The work and the dipole are unchecked. About a fifth of the library was added after this comparison: most of its magnets, ordered alloys and semimetals, every crystal of over 24 atoms, and those with Pr, Nd or a noble gas.", "properties": {"valence offset": {"bar": "missed, with a mean error in a change of 0.92 eV, against a bar of 0.35 and 1.76 for predicting no change", "least_change_taken_as_resolved": "0.95 eV"}, "conduction offset": {"bar": "missed, with a mean error in a change of 0.70 eV, against a bar of 0.35 and 1.42 for predicting no change", "least_change_taken_as_resolved": "0.95 eV"}}}, "warnings": ["Nothing tests how far the two crystals would react in time, or whether this interface could be grown. Other faces, endings or oxygen contents can give very different values."], "substrate": {"formula": "HfS3", "space_group": "P2_1/m", "lattice_lengths_A": [5.096, 3.591, 8.996], "face": "(001)", "cells_in_the_ending": 1, "outer_planes_before_relaxing": "S₂, Hf at 1.6 Å, S at 2.5 Å", "on_the_relaxed_bare_face": "each element's outermost atom lies at a depth of 0.0 Å for S and 1.6 Å for Hf", "hse06_gap_eV": 1.94, "r2scan_rvv10_gap_without_spin_orbit_coupling_eV": 1.41, "spin_orbit_coupling_included": true, "bare_ionisation_energy_eV": 6.54, "bare_electron_affinity_eV": 4.6}, "film": {"formula": "As2Se3", "space_group": "P2_1/c", "lattice_lengths_A": [4.306, 9.982, 12.828], "face": "(010)", "cells_in_the_ending": 1, "outer_planes_before_relaxing": "Se₂, As₂Se at 1.0 Å, As₂Se at 2.2 Å, Se₂ at 3.0 Å", "on_the_relaxed_bare_face": "each element's outermost atom lies at a depth of 0.0 Å for Se and 0.8 Å for As", "note": "The lattice lengths are the unstrained crystal's, and the bare levels the strained film's.", "hse06_gap_eV": 1.96, "r2scan_rvv10_gap_without_spin_orbit_coupling_eV": 1.47, "spin_orbit_coupling_included": true, "bare_ionisation_energy_eV": 5.72, "bare_electron_affinity_eV": 3.76}, "fit": "2 cells of As₂Se₃(010) on 6 of HfS₃(001), with [100] along [1-20], in 109.8 Å² and 244 atoms; the film is strained by +3.0% and +2.1% in the plane and −1.2% along its normal", "values": {"valence_offset_eV": 0.87, "conduction_offset_eV": 0.9, "work_of_separation_J_per_m2": 0.27, "shortest_distance_across_A": 3.4, "interface_dipole_eV": 0.06, "alignment": "staggered (type II), with the lower conduction edge in HfS₃ and the higher valence edge in As₂Se₃"}, "standard_errors": {}, "definitions": {"valence_offset_eV": "The film's valence edge less the substrate's.", "conduction_offset_eV": "The film's conduction edge less the substrate's.", "work_of_separation_J_per_m2": "The energy to part the interface into two relaxed slabs, with the film still strained.", "shortest_distance_across_A": "The shortest distance between an atom of the substrate and one of the film.", "interface_dipole_eV": "How far joining raises the film's levels against the substrate's, from where a common vacuum level puts them."}, "search": ["the learned potential PET-MAD, with D3's dispersion, relaxed 32 placings, and has a work of separation of 0.27 J/m² for this one", "HfS₃ ends, before relaxing and in one cell of its face, in S₂, Hf at 1.6 Å, S at 2.5 Å", "As₂Se₃ ends, before relaxing and in one cell of its face, in Se₂, As₂Se at 1.0 Å, As₂Se at 2.2 Å, Se₂ at 3.0 Å"], "other_endings": [], "bonding": "shortest distance across 3.40 Å (Se–S, the film's atom first); contacts within 1.17 times their covalent radii and 0.7 Å of both atoms' shortest: none", "structure": {"cell_A": [[7.182, 5.096, 0.0], [-7.182, 10.191, 0.0], [0.0, 0.0, 64.0]], "symbols": "S S Hf S S Hf S S S S Hf S S Hf S S S S Hf S S Hf S S S S Hf S S Hf S S S S Hf S S Hf S S S S Hf S S Hf S S S S Hf S S Hf S S S S Hf S S Hf S S S S Hf S S Hf S S S S Hf S S Hf S S S S Hf S S Hf S S S S Hf S S Hf S S S S Hf S S Hf S S S S Hf S S Hf S S S S Hf S S Hf S S S S Hf S S Hf S S S S Hf S S Hf S S S S Hf S S Hf S S Se Se As As Se Se As As Se Se Se Se As As Se Se As As Se Se Se Se As As Se Se As As Se Se Se Se As As Se Se As As Se Se Se Se As As Se Se As As Se Se Se Se As As Se Se As As Se Se Se Se As As Se Se As As Se Se Se Se As As Se Se As As Se Se Se Se As As Se Se As As Se Se Se Se As As Se Se As As Se Se", "substrate_atoms": 144, "positions_from_the_learned_potential_A": [[-2.69, 10.03, 7.35], [-2.7, 7.01, 7.36], [-0.9, 5.97, 8.91], [-0.9, 8.52, 9.81], [-2.69, 5.97, 10.76], [-2.69, 8.52, 11.65], [-0.9, 7.48, 13.2], [-0.9, 9.55, 13.21], [-2.69, 6.12, 16.26], [-2.69, 8.19, 16.27], [-0.9, 7.15, 17.82], [-0.9, 9.7, 18.72], [-2.69, 7.15, 19.67], [-2.69, 9.7, 20.57], [-0.9, 8.65, 22.12], [-0.9, 5.63, 22.13], [-2.69, 7.3, 25.18], [-2.69, 9.37, 25.19], [-0.9, 8.33, 26.74], [-0.89, 5.78, 27.64], [-2.69, 8.32, 28.58], [-2.68, 5.78, 29.48], [-0.89, 9.84, 31.01], [-0.9, 6.81, 31.06], [4.49, 4.94, 7.35], [-2.7, 12.11, 7.36], [-0.9, 11.07, 8.91], [-0.9, 13.62, 9.81], [-2.69, 11.07, 10.76], [4.49, 3.42, 11.65], [-0.9, 12.57, 13.2], [-0.9, 14.64, 13.21], [-2.69, 11.22, 16.26], [-2.69, 13.29, 16.27], [-0.9, 12.25, 17.82], [6.28, 4.6, 18.72], [-2.69, 12.24, 19.67], [4.49, 4.6, 20.57], [-0.9, 13.75, 22.12], [-0.9, 10.73, 22.13], [-2.69, 12.39, 25.18], [4.49, 4.28, 25.19], [-0.9, 13.42, 26.74], [-0.9, 10.88, 27.63], [4.49, 3.23, 28.58], [-2.7, 10.87, 29.47], [6.3, 4.74, 31.01], [-0.92, 11.91, 31.01], [0.9, 4.94, 7.35], [0.89, 1.92, 7.36], [-4.49, 11.07, 8.91], [2.69, 3.43, 9.81], [0.9, 0.87, 10.76], [0.9, 3.42, 11.65], [2.69, 2.38, 13.2], [2.69, 4.45, 13.21], [0.9, 1.02, 16.26], [0.9, 3.1, 16.27], [2.69, 2.05, 17.82], [2.69, 4.6, 18.72], [0.9, 2.05, 19.67], [0.9, 4.6, 20.57], [2.69, 3.56, 22.12], [-4.49, 10.73, 22.13], [0.9, 2.2, 25.18], [0.9, 4.28, 25.19], [2.69, 3.23, 26.74], [-4.49, 10.88, 27.62], [0.9, 3.24, 28.59], [0.9, 0.69, 29.47], [2.7, 4.75, 31.04], [-4.48, 11.9, 31.03], [0.9, 10.03, 7.35], [0.89, 7.01, 7.36], [2.69, 5.97, 8.91], [2.69, 8.52, 9.81], [0.9, 5.97, 10.76], [0.9, 8.52, 11.65], [2.69, 7.48, 13.2], [2.69, 9.55, 13.21], [0.9, 6.12, 16.26], [0.9, 8.19, 16.27], [2.69, 7.15, 17.82], [2.69, 9.7, 18.72], [0.9, 7.15, 19.67], [0.9, 9.7, 20.57], [2.69, 8.65, 22.12], [2.69, 5.63, 22.13], [0.9, 7.3, 25.18], [0.9, 9.37, 25.19], [2.69, 8.33, 26.74], [2.69, 5.78, 27.64], [0.9, 8.33, 28.59], [0.9, 5.78, 29.49], [2.7, 9.85, 31.05], [2.69, 6.82, 31.04], [-6.28, 10.03, 7.35], [0.89, 12.11, 7.36], [2.69, 11.07, 8.91], [-4.49, 8.52, 9.81], [0.9, 11.07, 10.76], [0.9, 13.61, 11.65], [-4.49, 7.48, 13.2], [-4.49, 9.55, 13.21], [0.9, 11.22, 16.26], [0.9, 13.29, 16.27], [-4.49, 7.15, 17.82], [-4.49, 9.7, 18.72], [0.9, 12.24, 19.67], [-6.28, 9.7, 20.57], [-4.49, 8.65, 22.12], [2.69, 10.73, 22.13], [0.9, 12.39, 25.18], [-6.28, 9.37, 25.19], [-4.49, 8.33, 26.74], [2.7, 10.87, 27.64], [0.9, 13.42, 28.58], [0.9, 10.88, 29.47], [-4.5, 9.83, 31.0], [-4.49, 6.83, 31.01], [-2.69, 4.94, 7.35], [4.48, 7.01, 7.36], [6.28, 5.97, 8.91], [-0.9, 3.43, 9.81], [4.49, 5.97, 10.76], [4.49, 8.52, 11.65], [-0.9, 2.38, 13.2], [-0.9, 4.45, 13.21], [4.49, 6.12, 16.26], [4.49, 8.19, 16.27], [-0.9, 2.05, 17.82], [-0.9, 4.6, 18.72], [4.49, 7.15, 19.67], [-2.69, 4.6, 20.57], [-0.9, 3.56, 22.12], [6.28, 5.63, 22.13], [4.49, 7.3, 25.18], [-2.69, 4.28, 25.19], [-0.9, 3.23, 26.74], [6.28, 5.78, 27.63], [4.49, 8.33, 28.59], [4.5, 5.78, 29.48], [-0.89, 4.74, 31.05], [-0.89, 1.72, 31.03], [-1.04, 2.55, 56.65], [-4.25, 7.15, 56.5], [1.21, 2.1, 55.81], [-3.93, 9.43, 55.69], [2.89, 8.82, 55.62], [-6.09, 10.07, 54.71], [-2.15, 3.07, 54.59], [3.03, 10.98, 54.48], [4.7, 5.9, 53.77], [0.78, 11.47, 53.62], [-0.97, 5.84, 51.73], [-4.9, 11.4, 51.49], [-3.22, 6.33, 50.86], [-5.24, 9.14, 50.68], [-1.29, 2.1, 50.65], [-3.09, 8.49, 49.68], [3.74, 7.86, 49.64], [5.76, 5.04, 49.46], [-3.11, 5.03, 48.84], [-6.36, 9.65, 48.59], [-1.15, 2.57, 46.8], [-4.41, 7.19, 46.53], [1.1, 2.06, 45.94], [-4.06, 9.46, 45.74], [2.75, 8.84, 45.71], [-6.22, 10.11, 44.74], [4.91, 8.18, 44.72], [2.89, 10.99, 44.51], [4.57, 5.92, 43.92], [0.64, 11.48, 43.65], [-0.97, 5.84, 41.87], [-4.9, 11.4, 41.63], [-3.22, 6.33, 41.0], [-5.24, 9.14, 40.82], [-1.29, 2.1, 40.8], [-3.09, 8.49, 39.82], [3.74, 7.86, 39.78], [5.76, 5.04, 39.6], [-3.11, 5.03, 38.98], [-6.36, 9.65, 38.73], [-0.92, 2.62, 36.86], [-4.13, 7.22, 36.72], [1.32, 2.1, 36.02], [-3.83, 9.5, 35.92], [2.98, 8.85, 35.7], [-5.98, 10.13, 34.88], [-2.03, 3.09, 34.76], [-4.05, 5.99, 34.65], [4.84, 5.89, 34.04], [0.88, 11.6, 33.9], [2.55, 5.1, 56.65], [-0.66, 9.7, 56.5], [4.8, 4.64, 55.81], [-0.34, 11.98, 55.69], [-0.7, 6.27, 55.62], [-2.5, 12.62, 54.71], [1.44, 5.62, 54.59], [-0.56, 8.43, 54.48], [1.11, 3.35, 53.77], [-2.81, 8.92, 53.62], [2.62, 8.38, 51.73], [-1.3, 13.95, 51.49], [0.38, 8.88, 50.86], [-1.65, 11.69, 50.68], [2.3, 4.65, 50.65], [0.5, 11.04, 49.68], [0.15, 5.31, 49.64], [2.17, 2.5, 49.46], [0.49, 7.58, 48.84], [-2.77, 12.2, 48.59], [2.44, 5.11, 46.8], [-0.82, 9.74, 46.53], [4.69, 4.61, 45.94], [-0.47, 12.01, 45.74], [-0.84, 6.29, 45.71], [-2.63, 12.66, 44.74], [1.32, 5.64, 44.72], [-0.7, 8.44, 44.51], [0.98, 3.37, 43.92], [-2.95, 8.94, 43.65], [2.62, 8.38, 41.87], [-1.3, 13.95, 41.63], [0.38, 8.88, 41.0], [-1.65, 11.69, 40.82], [2.3, 4.65, 40.8], [0.5, 11.04, 39.82], [0.15, 5.31, 39.78], [2.17, 2.5, 39.6], [0.49, 7.58, 38.98], [-2.77, 12.2, 38.73], [2.62, 5.15, 36.86], [-0.56, 9.74, 36.7], [4.89, 4.64, 36.08], [-0.25, 12.04, 35.97], [-0.61, 6.3, 35.66], [-2.37, 12.69, 34.89], [1.57, 5.63, 34.74], [-0.47, 8.53, 34.61], [1.25, 3.34, 33.98], [-2.73, 9.0, 33.84]], "relaxed_positions_A": [[-2.69, 10.03, 7.35], [-2.7, 7.01, 7.36], [-0.9, 5.97, 8.91], [-0.9, 8.52, 9.81], [-2.69, 5.97, 10.76], [-2.69, 8.52, 11.65], [-0.9, 7.48, 13.2], [-0.9, 9.55, 13.21], [-2.69, 6.12, 16.26], [-2.69, 8.19, 16.27], [-0.9, 7.15, 17.82], [-0.9, 9.7, 18.72], [-2.69, 7.15, 19.67], [-2.69, 9.7, 20.57], [-0.9, 8.65, 22.12], [-0.9, 5.63, 22.13], [-2.69, 7.3, 25.18], [-2.69, 9.37, 25.19], [-0.9, 8.33, 26.74], [-0.89, 5.78, 27.65], [-2.69, 8.32, 28.59], [-2.69, 5.78, 29.5], [-0.89, 9.83, 31.03], [-0.9, 6.82, 31.08], [4.49, 4.94, 7.35], [-2.7, 12.11, 7.36], [-0.9, 11.07, 8.91], [-0.9, 13.62, 9.81], [-2.69, 11.07, 10.76], [4.49, 3.42, 11.65], [-0.9, 12.57, 13.2], [-0.9, 14.64, 13.21], [-2.69, 11.22, 16.26], [-2.69, 13.29, 16.27], [-0.9, 12.25, 17.82], [6.28, 4.6, 18.72], [-2.69, 12.24, 19.67], [4.49, 4.6, 20.57], [-0.9, 13.75, 22.12], [-0.9, 10.73, 22.13], [-2.69, 12.39, 25.18], [4.49, 4.28, 25.19], [-0.9, 13.42, 26.74], [-0.9, 10.88, 27.63], [4.49, 3.23, 28.59], [-2.7, 10.87, 29.48], [6.3, 4.74, 31.04], [-0.92, 11.91, 31.03], [0.9, 4.94, 7.35], [0.89, 1.92, 7.36], [-4.49, 11.07, 8.91], [2.69, 3.43, 9.81], [0.9, 0.87, 10.76], [0.9, 3.42, 11.65], [2.69, 2.38, 13.2], [2.69, 4.45, 13.21], [0.9, 1.02, 16.26], [0.9, 3.1, 16.27], [2.69, 2.05, 17.82], [2.69, 4.6, 18.72], [0.9, 2.05, 19.67], [0.9, 4.6, 20.57], [2.69, 3.56, 22.12], [-4.49, 10.73, 22.13], [0.9, 2.2, 25.18], [0.9, 4.28, 25.19], [2.69, 3.23, 26.74], [-4.49, 10.88, 27.63], [0.9, 3.24, 28.59], [0.9, 0.69, 29.49], [2.7, 4.74, 31.05], [-4.48, 11.9, 31.05], [0.9, 10.03, 7.35], [0.89, 7.01, 7.36], [2.69, 5.97, 8.91], [2.69, 8.52, 9.81], [0.9, 5.97, 10.76], [0.9, 8.52, 11.65], [2.69, 7.48, 13.2], [2.69, 9.55, 13.21], [0.9, 6.12, 16.26], [0.9, 8.19, 16.27], [2.69, 7.15, 17.82], [2.69, 9.7, 18.72], [0.9, 7.15, 19.67], [0.9, 9.7, 20.57], [2.69, 8.65, 22.12], [2.69, 5.63, 22.13], [0.9, 7.3, 25.18], [0.9, 9.37, 25.19], [2.69, 8.33, 26.74], [2.69, 5.78, 27.65], [0.9, 8.33, 28.59], [0.9, 5.78, 29.51], [2.69, 9.85, 31.07], [2.7, 6.82, 31.06], [-6.28, 10.03, 7.35], [0.89, 12.11, 7.36], [2.69, 11.07, 8.91], [-4.49, 8.52, 9.81], [0.9, 11.07, 10.76], [0.9, 13.61, 11.65], [-4.49, 7.48, 13.2], [-4.49, 9.55, 13.21], [0.9, 11.22, 16.26], [0.9, 13.29, 16.27], [-4.49, 7.15, 17.82], [-4.49, 9.7, 18.72], [0.9, 12.24, 19.67], [-6.28, 9.7, 20.57], [-4.49, 8.65, 22.12], [2.69, 10.73, 22.13], [0.9, 12.39, 25.18], [-6.28, 9.37, 25.19], [-4.49, 8.33, 26.74], [2.7, 10.87, 27.64], [0.9, 13.42, 28.59], [0.89, 10.88, 29.49], [-4.51, 9.83, 31.02], [-4.48, 6.83, 31.03], [-2.69, 4.94, 7.35], [4.48, 7.01, 7.36], [6.28, 5.97, 8.91], [-0.9, 3.43, 9.81], [4.49, 5.97, 10.76], [4.49, 8.52, 11.65], [-0.9, 2.38, 13.2], [-0.9, 4.45, 13.21], [4.49, 6.12, 16.26], [4.49, 8.19, 16.27], [-0.9, 2.05, 17.82], [-0.9, 4.6, 18.72], [4.49, 7.15, 19.67], [-2.69, 4.6, 20.57], [-0.9, 3.56, 22.12], [6.28, 5.63, 22.13], [4.49, 7.3, 25.18], [-2.69, 4.28, 25.19], [-0.9, 3.23, 26.74], [6.28, 5.78, 27.63], [4.49, 8.33, 28.59], [4.5, 5.78, 29.49], [-0.89, 4.74, 31.07], [-0.9, 1.72, 31.05], [-0.81, 2.57, 56.64], [-4.03, 7.17, 56.49], [1.43, 2.11, 55.8], [-3.71, 9.45, 55.68], [3.12, 8.84, 55.61], [-5.86, 10.09, 54.69], [-1.92, 3.09, 54.58], [3.26, 11.0, 54.46], [4.93, 5.92, 53.76], [1.0, 11.49, 53.6], [-0.74, 5.86, 51.72], [-4.67, 11.42, 51.48], [-2.99, 6.35, 50.85], [-5.02, 9.16, 50.67], [-1.06, 2.12, 50.64], [-2.86, 8.51, 49.67], [3.97, 7.88, 49.63], [5.98, 5.06, 49.45], [-2.88, 5.05, 48.83], [-6.14, 9.67, 48.58], [-0.92, 2.58, 46.79], [-4.18, 7.21, 46.52], [1.32, 2.08, 45.93], [-3.83, 9.48, 45.73], [2.98, 8.86, 45.69], [-5.99, 10.13, 44.73], [5.14, 8.2, 44.7], [3.11, 11.01, 44.5], [4.8, 5.94, 43.91], [0.87, 11.5, 43.64], [-0.74, 5.86, 41.86], [-4.67, 11.42, 41.62], [-2.99, 6.35, 40.99], [-5.02, 9.16, 40.81], [-1.06, 2.12, 40.78], [-2.86, 8.51, 39.81], [3.97, 7.88, 39.77], [5.98, 5.06, 39.59], [-2.88, 5.05, 38.97], [-6.14, 9.67, 38.72], [-0.94, 2.64, 36.85], [-4.13, 7.21, 36.71], [1.31, 2.09, 36.03], [-3.85, 9.49, 35.93], [2.98, 8.86, 35.76], [-5.98, 10.13, 34.86], [-2.06, 3.09, 34.76], [-4.08, 5.98, 34.65], [4.84, 5.89, 34.03], [0.86, 11.61, 33.91], [2.78, 5.12, 56.64], [-0.44, 9.72, 56.49], [5.03, 4.66, 55.8], [-0.12, 11.99, 55.68], [-0.47, 6.29, 55.61], [-2.27, 12.64, 54.69], [1.67, 5.64, 54.58], [-0.34, 8.45, 54.46], [1.33, 3.37, 53.76], [-2.59, 8.94, 53.6], [2.85, 8.4, 51.72], [-1.08, 13.97, 51.48], [0.6, 8.89, 50.85], [-1.43, 11.71, 50.67], [2.53, 4.67, 50.64], [0.73, 11.05, 49.67], [0.38, 5.33, 49.63], [2.39, 2.52, 49.45], [0.71, 7.6, 48.83], [-2.54, 12.22, 48.58], [2.67, 5.13, 46.79], [-0.59, 9.76, 46.52], [4.91, 4.63, 45.93], [-0.24, 12.03, 45.73], [-0.61, 6.31, 45.69], [-2.4, 12.68, 44.73], [1.55, 5.66, 44.7], [-0.48, 8.46, 44.5], [1.2, 3.39, 43.91], [-2.72, 8.95, 43.64], [2.85, 8.4, 41.86], [-1.08, 13.97, 41.62], [0.6, 8.89, 40.99], [-1.43, 11.71, 40.81], [2.53, 4.67, 40.78], [0.73, 11.05, 39.81], [0.38, 5.33, 39.77], [2.39, 2.52, 39.59], [0.71, 7.6, 38.97], [-2.54, 12.22, 38.72], [2.62, 5.17, 36.84], [-0.57, 9.73, 36.7], [4.88, 4.64, 36.07], [-0.28, 12.03, 35.98], [-0.61, 6.31, 35.72], [-2.39, 12.69, 34.88], [1.53, 5.63, 34.74], [-0.48, 8.53, 34.62], [1.25, 3.34, 33.98], [-2.74, 9.02, 33.85]], "largest_force_eV_per_A": 0.026}, "run_times": ["structure search with the learned potential PET-MAD and D3 (244 atoms): 478 s on 16 vCPUs (AMD EPYC).", "r²SCAN+rVV10 potentials and edges of a bulk crystal in our DFT code, 2 runs (8 to 20 atoms): 7 s each on 16 vCPUs (AMD EPYC, Intel Xeon).", "HSE06 band edges of a bulk crystal in our DFT code, 2 runs (8 to 20 atoms): 13 to 35 s each on 16 vCPUs (AMD EPYC, Intel Xeon).", "r²SCAN+rVV10 relaxation of a slab in our DFT code, 3 runs (100 to 244 atoms): 194 to 1,148 s each on 16 vCPUs (Intel Xeon).", "r²SCAN+rVV10 single point of a slab in our DFT code (244 atoms): 417 s on 60 vCPUs (Intel Xeon).", "r²SCAN+rVV10 single point of a slab in our DFT code, 2 runs (100 to 144 atoms): 218 to 276 s each on 16 vCPUs (Intel Xeon)."]}